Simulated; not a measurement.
{"material": "P6/mmm YGa₂(10-11) on F-43m CdTe(110)", "family": "metals on semiconductors and insulators", "design": {"substrate": "CdTe", "film": "YGa2", "fit": 1}, "method": "One abrupt interface between two stoichiometric slabs in vacuum, at 0 K, with the film strained to the substrate. Indices are on the axes of each space group's standard setting. Each crystal was relaxed beforehand in r²SCAN+rVV10 in VASP. The learned potential PET-MAD ranked its faces and endings, and with D3 chose the arrangement, and but for magnetic metals and some other magnets set the film's thinning and inner displacements and each slab's far face, which DFT holds as they are. r²SCAN+rVV10 in our DFT code (PAW, 480 eV, dipole correction) relaxed up to 6 Å on each side of the interface, and the same atoms of each slab alone, for up to three pairs of endings. The values are those of the pair with the highest work of separation less the cost of its two cuts, which is the potential's less what the bare slabs gain in DFT. Band edges are those of the unstrained bulk crystals in HSE06, plus any spin–orbit shift from r²SCAN in VASP, lined up by the atoms' potentials in each slab's middle, and followed to the interface along any field there.", "check_against_measurements": {"summary": "The barriers were compared with published measurements on 249 pairs, whatever face was measured and with a pair's two barriers related by its measured gap, and were 0.45 eV off for electrons and 0.53 for holes (root mean square), with the largest misses on wide gaps. Their differences between two substrates under one metal beat predicting none, though for electrons only narrowly without the gaps of over 5 eV, but those between two metals on one substrate didn't: they were 0.44 eV off against 0.38, though 70% of those measured at 0.2 eV or more had the right sign. The works were compared with those of 62 pairs, mostly from liquid drops on ceramics or glass and then raised by 28% (the median by which the solid metals' calculated surface energies exceed their liquids' measured surface tensions), and were 0.76 J/m² too high on average, most of all on nitrides, SiC and diamond, and their differences were worse than predicting none (1.04 against 0.54 J/m²). The dipole is unchecked. Where two metals' barriers were calculated to differ by 0.65 eV or more, the measured difference was typically a third of that, so a ranking of metals is the calculation's, and may not hold in real contacts. The 25 electron barriers that were calculated at 0.6 eV or less, with 1.5 eV or more for holes, were 0.5 eV too low on average. About a fifth of the library was added after this comparison: most of its magnets, ordered alloys and semimetals, every crystal of over 24 atoms, and those with Pr, Nd or a noble gas. Eleven electron barriers with those metals, seven of them Cr's, were then 0.77 eV off, or 0.43 without Cr on BN, which was 2.2 eV too low. Three more were stopped unfinished.", "properties": {"electron barrier": {"bar": "missed, with an error in a change of substrate of 0.63 eV, against a bar of 0.40 and 1.31 for predicting no change", "least_change_taken_as_resolved": "0.65 eV"}, "hole barrier": {"bar": "missed, with an error in a change of substrate of 0.80 eV, against a bar of 0.40 and 1.71 for predicting no change", "least_change_taken_as_resolved": "0.8 eV"}}, "failed": {"a barrier's change between two metals on one substrate": "an error of 0.44 eV, against a bar of 0.40 and 0.38 for predicting no change", "work of separation": "an error in a change of 1.04 J/m², against a bar of 0.45 and 0.54 for predicting no change"}}, "known_limit": "Against measurements of liquid metals on crystals with a gap, this method's works of separation did worse than predicting no change. They are those of ideal, clean faces, and can be many times the measured ones, above all on diamond, SiC and nitrides. Our DFT code often warns that a k-mesh, which is shifted off Γ, lacks the crystal's symmetry. For 107 bulk crystals with that warning, the HSE06 gaps were within 0.1 eV of VASP's. Its effect on the slabs is untested.", "warnings": ["Nothing tests how far the two crystals would react in time, or whether this interface could be grown. Other faces, endings or oxygen contents can give very different values."], "caution": "Some of these results are doubtful; see the notes after them.", "substrate": {"formula": "CdTe", "space_group": "F-43m", "lattice_lengths_A": [6.527, 6.527, 6.527], "face": "(110)", "cells_in_the_ending": 1, "outer_planes_before_relaxing": "CdTe, CdTe at 2.3 Å", "on_the_relaxed_bare_face": "each element's outermost atom lies at a depth of 0.0 Å for Te and 0.8 Å for Cd", "hse06_gap_eV": 1.29, "r2scan_rvv10_gap_without_spin_orbit_coupling_eV": 1.17, "spin_orbit_coupling_included": true, "bare_ionisation_energy_eV": 5.45, "bare_electron_affinity_eV": 4.16}, "film": {"formula": "YGa2", "space_group": "P6/mmm", "lattice_lengths_A": [4.164, 4.164, 4.111], "face": "(10-11)", "cells_in_the_ending": 1, "outer_planes_before_relaxing": "Ga, Y at 0.5 Å, Ga at 0.9 Å, Ga at 2.7 Å", "on_the_relaxed_bare_face": "each element's outermost atom lies at a depth of 0.0 Å for Ga and 0.4 Å for Y", "note": "The lattice lengths are the unstrained crystal's, and the bare levels the strained film's.", "bare_work_function_eV": 4.12}, "fit": "4 cells of YGa₂(10-11) on 3 of CdTe(110), with [1-210] along [1-1-2], in 90.4 Å² and 120 atoms; the film is strained by +3.4% and −4.0% in the plane and +0.7% along its normal", "values": {"electron_barrier_eV": 0.1, "hole_barrier_eV": 1.19, "work_of_separation_J_per_m2": 0.91, "shortest_distance_across_A": 2.59, "interface_dipole_eV": -0.13}, "standard_errors": {"electron_barrier_eV": 0.2, "hole_barrier_eV": 0.2, "interface_dipole_eV": 0.2}, "definitions": {"electron_barrier_eV": "The substrate's conduction edge less the Fermi level.", "hole_barrier_eV": "The Fermi level less the substrate's valence edge.", "work_of_separation_J_per_m2": "The energy to part the interface into two relaxed slabs, with the film still strained.", "shortest_distance_across_A": "The shortest distance between an atom of the substrate and one of the film.", "interface_dipole_eV": "How far joining raises the film's levels against the substrate's, from where a common vacuum level puts them.", "standard_errors": "Rough allowances for tied endings, a field in a slab, charge in r²SCAN's bands or a semimetal's gap on the k-mesh. They aren't statistical, and leave out the method's own error."}, "search": ["the learned potential PET-MAD, with D3's dispersion, relaxed 32 placings, and has a work of separation of 0.99 J/m² for this one", "CdTe ends, before relaxing and in one cell of its face, in CdTe, CdTe at 2.3 Å", "YGa₂ ends, before relaxing and in one cell of its face, in Ga, Y at 0.5 Å, Ga at 0.9 Å, Ga at 2.7 Å"], "other_endings": [], "bonding": "shortest distance across 2.59 Å (Ga–Cd, the film's atom first); contacts within 1.17 times their covalent radii and 0.7 Å of both atoms' shortest: Ga–Cd 5.5 per nm² at 2.59–2.97 Å, Ga–Te 2.2 per nm² at 2.67–2.68 Å, Y–Te 3.3 per nm² at 3.07–3.24 Å, Y–Cd 2.2 per nm² at 3.10–3.25 Å", "structure": {"cell_A": [[4.615, 6.527, 0.0], [-9.23, 6.527, 0.0], [0.0, 0.0, 48.0]], "symbols": "Cd Te Cd Te Cd Te Cd Te Cd Te Cd Te Cd Te Cd Te Cd Te Cd Te Cd Te Cd Te Cd Te Cd Te Cd Te Cd Te Cd Te Cd Te Cd Te Cd Te Cd Te Cd Te Cd Te Cd Te Cd Te Cd Te Cd Te Cd Te Cd Te Cd Te Ga Y Ga Ga Y Ga Ga Y Ga Ga Y Ga Ga Y Ga Ga Y Ga Ga Y Ga Ga Y Ga Ga Y Ga Ga Y Ga Ga Y Ga Ga Y Ga Ga Y Ga Ga Y Ga Ga Y Ga Ga Y Ga Ga Y Ga Ga Y Ga Ga Y Ga Ga Y Ga", "substrate_atoms": 60, "positions_from_the_learned_potential_A": [[-2.31, 10.26, 7.4], [-4.62, 11.57, 6.59], [-4.62, 6.46, 9.01], [-2.31, 8.11, 9.14], [-2.31, 9.79, 11.4], [-4.62, 11.42, 11.4], [-4.62, 13.05, 13.71], [-2.31, 8.16, 13.71], [-2.31, 9.79, 16.02], [-4.62, 11.42, 16.02], [-4.62, 6.53, 18.33], [-2.31, 8.16, 18.33], [-2.31, 9.79, 20.63], [-4.62, 11.42, 20.63], [-4.62, 6.53, 22.94], [-2.31, 8.16, 22.94], [-2.39, 9.84, 25.19], [-4.67, 11.47, 25.37], [-4.59, 6.21, 27.52], [-2.28, 8.05, 27.56], [2.3, 3.73, 7.4], [-0.0, 5.04, 6.59], [-4.62, 12.99, 9.01], [-6.93, 8.11, 9.14], [2.31, 3.26, 11.4], [0.0, 4.9, 11.4], [0.0, 6.53, 13.71], [-6.92, 8.16, 13.71], [2.31, 3.26, 16.02], [0.0, 4.9, 16.02], [0.0, 0.0, 18.33], [-6.92, 8.16, 18.33], [-6.92, 9.79, 20.63], [0.0, 4.9, 20.63], [0.0, 0.0, 22.94], [-6.92, 8.16, 22.94], [2.24, 3.28, 25.21], [0.01, 4.98, 25.3], [-4.31, 12.72, 27.88], [-6.78, 8.1, 27.43], [-2.31, 3.73, 7.4], [-4.62, 5.04, 6.59], [-0.0, 6.46, 9.01], [2.3, 8.11, 9.14], [-2.31, 3.26, 11.4], [-4.62, 4.9, 11.4], [-4.62, 6.53, 13.71], [2.31, 8.16, 13.71], [-2.31, 3.26, 16.02], [-4.62, 4.9, 16.02], [0.0, 6.53, 18.33], [2.31, 8.16, 18.33], [-2.31, 3.26, 20.63], [-4.62, 4.9, 20.63], [0.0, 6.53, 22.94], [2.31, 8.16, 22.94], [-2.22, 3.34, 25.13], [-4.63, 4.81, 25.14], [0.2, 6.28, 27.81], [-2.86, 2.12, 27.62], [1.89, 5.77, 41.41], [-0.97, 5.35, 41.0], [1.74, 3.44, 40.76], [-0.51, 7.47, 38.77], [2.25, 5.52, 38.3], [-0.85, 5.26, 37.92], [0.41, 4.38, 36.08], [-0.4, 7.39, 35.61], [2.26, 5.52, 35.14], [-5.72, 11.2, 33.3], [0.44, 4.38, 32.92], [-0.3, 7.34, 32.48], [0.97, 6.39, 30.64], [0.09, 9.46, 30.11], [0.59, 4.24, 29.58], [-3.88, 7.4, 41.41], [-6.74, 6.98, 41.0], [-4.03, 5.07, 40.76], [-6.28, 9.1, 38.77], [-3.51, 7.15, 38.3], [-6.62, 6.89, 37.92], [-5.36, 6.01, 36.08], [-6.17, 9.03, 35.61], [-3.51, 7.15, 35.14], [-2.27, 6.26, 33.3], [-5.39, 6.0, 32.94], [-6.08, 8.98, 32.55], [-4.89, 8.06, 30.69], [-5.75, 11.04, 30.24], [-5.06, 5.74, 30.03], [-0.41, 2.51, 41.41], [1.34, 8.61, 41.0], [4.04, 6.7, 40.76], [-2.82, 4.21, 38.77], [-0.05, 2.25, 38.3], [1.46, 8.53, 37.92], [2.71, 7.64, 36.08], [-2.71, 4.13, 35.61], [-0.05, 2.26, 35.14], [-8.05, 7.86, 33.31], [2.73, 7.65, 32.83], [-2.58, 4.03, 32.5], [-1.32, 3.21, 30.6], [-2.21, 6.19, 30.22], [3.05, 7.43, 29.68], [-1.57, 10.67, 41.41], [-4.43, 10.24, 41.0], [-1.73, 8.33, 40.76], [-3.97, 12.37, 38.77], [-1.21, 10.41, 38.3], [-4.31, 10.16, 37.92], [-3.06, 9.27, 36.08], [-3.86, 12.29, 35.61], [-1.21, 10.41, 35.14], [0.02, 9.56, 33.28], [-3.02, 9.26, 32.91], [-3.74, 12.18, 32.4], [-2.74, 11.52, 30.18], [-7.93, 7.97, 30.26], [-2.91, 9.14, 29.92]], "relaxed_positions_A": [[-2.31, 10.26, 7.4], [-4.62, 11.57, 6.59], [-4.62, 6.46, 9.01], [-2.31, 8.11, 9.14], [-2.31, 9.79, 11.4], [-4.62, 11.42, 11.4], [-4.62, 13.05, 13.71], [-2.31, 8.16, 13.71], [-2.31, 9.79, 16.02], [-4.62, 11.42, 16.02], [-4.62, 6.53, 18.33], [-2.31, 8.16, 18.33], [-2.31, 9.79, 20.63], [-4.62, 11.42, 20.63], [-4.62, 6.53, 22.94], [-2.31, 8.16, 22.94], [-2.37, 9.83, 25.22], [-4.62, 11.5, 25.37], [-4.56, 6.22, 27.55], [-2.22, 8.05, 27.56], [2.3, 3.73, 7.4], [-0.0, 5.04, 6.59], [-4.62, 12.99, 9.01], [-6.93, 8.11, 9.14], [2.31, 3.26, 11.4], [0.0, 4.9, 11.4], [0.0, 6.53, 13.71], [-6.92, 8.16, 13.71], [2.31, 3.26, 16.02], [0.0, 4.9, 16.02], [0.0, 0.0, 18.33], [-6.92, 8.16, 18.33], [-6.92, 9.79, 20.63], [0.0, 4.9, 20.63], [0.0, 0.0, 22.94], [-6.92, 8.16, 22.94], [2.31, 3.26, 25.25], [0.05, 4.93, 25.24], [-4.2, 12.67, 27.94], [-6.68, 8.21, 27.54], [-2.31, 3.73, 7.4], [-4.62, 5.04, 6.59], [-0.0, 6.46, 9.01], [2.3, 8.11, 9.14], [-2.31, 3.26, 11.4], [-4.62, 4.9, 11.4], [-4.62, 6.53, 13.71], [2.31, 8.16, 13.71], [-2.31, 3.26, 16.02], [-4.62, 4.9, 16.02], [0.0, 6.53, 18.33], [2.31, 8.16, 18.33], [-2.31, 3.26, 20.63], [-4.62, 4.9, 20.63], [0.0, 6.53, 22.94], [2.31, 8.16, 22.94], [-2.21, 3.32, 25.17], [-4.61, 4.82, 25.14], [0.19, 6.14, 27.81], [-2.89, 2.0, 27.56], [1.82, 5.78, 41.43], [-1.04, 5.36, 41.02], [1.66, 3.45, 40.79], [-0.58, 7.48, 38.79], [2.18, 5.53, 38.33], [-0.92, 5.27, 37.94], [0.33, 4.39, 36.11], [-0.47, 7.4, 35.64], [2.18, 5.53, 35.17], [-5.76, 11.18, 33.33], [0.38, 4.38, 32.94], [-0.43, 7.4, 32.41], [0.95, 6.41, 30.67], [0.08, 9.4, 30.08], [0.53, 4.24, 29.66], [-3.95, 7.41, 41.43], [-6.81, 6.99, 41.02], [-4.11, 5.08, 40.79], [-6.35, 9.11, 38.79], [-3.59, 7.16, 38.33], [-6.69, 6.9, 37.94], [-5.44, 6.02, 36.11], [-6.24, 9.03, 35.64], [-3.59, 7.16, 35.17], [-2.26, 6.21, 33.38], [-5.43, 5.98, 32.95], [-6.14, 8.98, 32.53], [-4.85, 7.97, 30.76], [-5.78, 11.0, 30.23], [-5.08, 5.68, 30.03], [-0.49, 2.52, 41.43], [1.27, 8.62, 41.02], [3.97, 6.71, 40.79], [-2.89, 4.22, 38.79], [-0.13, 2.26, 38.33], [1.39, 8.54, 37.94], [2.64, 7.65, 36.11], [-2.78, 4.14, 35.64], [-0.13, 2.26, 35.17], [-8.08, 7.86, 33.36], [2.69, 7.65, 32.87], [-2.75, 4.09, 32.4], [-1.37, 3.18, 30.64], [-2.25, 6.2, 30.23], [3.0, 7.43, 29.64], [-1.64, 10.68, 41.43], [-4.5, 10.25, 41.02], [-1.8, 8.34, 40.79], [-4.04, 12.38, 38.79], [-1.28, 10.42, 38.33], [-4.38, 10.17, 37.94], [-3.13, 9.28, 36.11], [-3.93, 12.3, 35.64], [-1.28, 10.42, 35.17], [0.07, 9.47, 33.42], [-3.06, 9.27, 32.92], [-3.82, 12.2, 32.4], [-2.75, 11.5, 30.22], [-8.0, 7.97, 30.31], [-2.94, 9.13, 29.91]], "largest_force_eV_per_A": 0.027}, "notes_on_the_results": {"warnings": ["The Fermi level has reached r²SCAN's own conduction band, whose carriers hold it back, so the barriers are less sure. The edges are read just behind the relaxed atoms."]}, "run_times": ["structure search with the learned potential PET-MAD and D3 (120 atoms): 157 s on 16 vCPUs (AMD EPYC).", "r²SCAN+rVV10 potentials and edges of a bulk crystal in our DFT code (2 atoms): 4 s on 16 vCPUs (AMD EPYC).", "HSE06 band edges of a bulk crystal in our DFT code (2 atoms): 9 s on 16 vCPUs (AMD EPYC).", "r²SCAN+rVV10 relaxation of a slab in our DFT code, 3 runs (60 to 120 atoms): 78 to 924 s each on 16 vCPUs (Intel Xeon).", "r²SCAN+rVV10 single point of a slab in our DFT code (120 atoms): 246 s on 60 vCPUs (Intel Xeon).", "r²SCAN+rVV10 single point of a slab in our DFT code, 2 runs (60 atoms): 143 to 286 s each on 16 vCPUs (Intel Xeon)."]}